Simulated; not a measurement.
{"property": "how strain changes a point defect's energies", "host": "monoclinic HfO2", "formula": "HfO2", "defect": "F on a site of O paired with Lu on a site of Hf", "symbol": "F_O–Lu_Hf", "method": "Plane-wave PAW DFT, in a supercell of 144 sites with one k-point away from Γ, Gaussian smearing of 0.01 eV and no symmetry, at 0 K and without vibrations, dispersion or spin–orbit coupling. Each charge starts from its own lowest site, structure and spin, which a search of many sites, rebonded shapes and random moves had found in r²SCAN and HSE06, without strain and with an older build. HSE06 relaxed the atoms to 0.005 eV/Å without strain, and to 0.01 at each strain of the series. DD-r²SCAN, r²SCAN and HSEsol each moved the atoms again, without strain. Each method has its own lattice and elastic constants, and its cutoff's middle is 510 eV in HSE06, 570 eV in DD-r²SCAN, 570 eV in r²SCAN and 570 eV in HSEsol. DD-r²SCAN is a dielectric-dependent global hybrid on r²SCAN, whose 22.0% of exact exchange is the inverse of r²SCAN's optical permittivity. Each relaxed cell was searched for lower electronic states, with an open shell's net spin held. A strained one starts from the unstrained structure and magnetic order, so another form may come lower under strain. Dipoles come from the stress less the perfect supercell's, averaged over the defect's own symmetry. Charged formation energies have Kumagai and Oba's correction, with r²SCAN's static permittivity and its slope in the strain. Their dipoles take the band edge's own slope, in place of the program's estimated offset.", "known_error": "Against measurements, and as a share of their mean size, HSE06 missed the volumes of 12 dopants in Si, Ge, GaAs and diamond by 20% on average, the pressure shifts of 16 levels in Si, Ge, GaAs and InP by 19%, and the traceless dipoles of 6 defects in Si and diamond by 26%, with every clear sign right. Most of those levels' shifts are largely the band's own. No other host was checked, and so no oxide or nitride.", "definitions": "Strain and stress are positive in tension. The conventional cell's a lies along x and its b in the plane of x and y, and tensors are listed as xx, yy, zz, yz, xz and xy. The elastic dipole is minus the formation energy's slope in the strain, with the atoms' chemical potentials fixed. The relaxation volume is that energy's slope in the pressure, where 1 Å³ is 6.24 meV/GPa. It's the crystal's change of volume at a fixed number of sites. An atom's listed neighbours are only its nearest, and may leave out bonds that are over about a tenth longer. A charged defect's values depend on where its electrons go, and have the Fermi level tied to the valence band's top unless they name the conduction band. Where a strain splits either edge, dipoles and slopes take its mean, while the series takes the highest valence state and the lowest conduction one. Under biaxial strain the crystal is a film on the named plane with a free face, and under uniaxial stress a bar along the named direction with free sides, both by linear elasticity. The values hold only for the printed form and its copies under the host's symmetry. Any form on an unlike site or along an unlike bond wasn't strained, though it can lie close in energy and have slopes of the other sign.", "notes": ["All the methods share a supercell and k-point that needn't have the host's symmetry. Where an unpaired electron has nearly equal orbitals to choose from, that can pick one or turn the dipole.", "r²SCAN has no value for the charge +1, since a carrier spread over the supercell."], "host_crystal": {"space_group": "P2_1/c", "a_b_c_Å": {"HSE06": [5.127, 5.174, 5.302], "DD-r²SCAN": [5.102, 5.164, 5.274], "r²SCAN": [5.113, 5.182, 5.295], "HSEsol": [5.083, 5.153, 5.247]}, "β_in_HSE06_degrees": 99.6, "volume_per_atom_Å3": {"HSE06": 11.56, "DD-r²SCAN": 11.42, "r²SCAN": 11.53, "HSEsol": 11.3}, "bulk_modulus_GPa": {"HSE06": 209, "DD-r²SCAN": 202, "r²SCAN": 195, "HSEsol": 197}, "elastic_constants_in_HSE06_GPa": {"C11": 358, "C12": 180, "C13": 107, "C15": 45, "C22": 421, "C23": 174, "C25": -9, "C33": 305, "C35": 2, "C44": 97, "C46": -11, "C55": 101, "C66": 141}, "band_gap_eV": {"HSE06": 5.72, "DD-r²SCAN": 6.59, "r²SCAN": 4.59, "HSEsol": 5.64}, "gap_under_pressure_meV_per_GPa": {"HSE06": 0.4, "DD-r²SCAN": 7.8, "r²SCAN": 5.4, "HSEsol": 11.3}, "dipole_to_add_per_unit_charge_for_the_conduction_band_in_HSE06_eV": [0.9, 1.7, -2.1, 0.0, -2.7, 0.0]}, "states": [{"charge": 1, "net_spin_μB": 1, "structure_in_HSE06": {"point_group_within_0.04_Å": "1", "in_words": "One Lu has 6 O at 2.13 to 2.38 Å and 1 F at 2.21 Å, and lies on a site of Hf, which in the perfect crystal has 7 neighbours at a mean 2.15 Å. One F has 1 Hf at 2.12 Å, 1 Lu at 2.21 Å, 1 Hf at 2.27 Å and 1 O at 2.51 Å, and lies on a site of O, which in the perfect crystal has 3 neighbours at a mean 2.08 Å. The largest moments, in μB, are 0.70 on O.", "nearest_atoms_Å": ["Lu -0.64 -0.84 0.33", "F 0.65 0.82 -0.35", "Hf 2.44 1.94 -0.09", "O 1.22 -1.81 0.69", "O -1.31 -2.27 -1.14", "O -1.73 -2.30 1.57", "O -2.16 0.43 1.40", "Hf -0.18 1.49 -2.35", "O -1.67 0.36 -1.33", "O 0.28 0.07 2.32", "O 1.57 2.52 -1.95"]}, "Bader_charges_and_volumes_in_HSE06": "Lu +2.26 e and 11.3 Å³; F -0.81 e and 11.6 Å³; the perfect host's Hf +2.77 e and 9.8 Å³; the perfect host's O -1.39 e and 12.5 Å³", "elastic_dipole_eV": {"HSE06": [6.3, 7.9, 6.4, -0.8, 1.4, 0.3], "DD-r²SCAN": [5.7, 8.6, 5.5, -0.4, 1.5, -0.4], "HSEsol": [5.1, 6.5, 3.8, -1.3, 1.8, 0.9]}, "relaxation_volume_Å3": {"HSE06": 4.8, "DD-r²SCAN": 4.2, "HSEsol": 3.2}, "relaxation_volume_with_the_Fermi_level_at_the_conduction_band_Å3": {"HSE06": 4.9, "DD-r²SCAN": 5.5, "HSEsol": 5.1}, "slopes_of_the_formation_energy": {"meV_per_%_of_biaxial_strain": {"(0 0 1)": {"HSE06": -78, "DD-r²SCAN": -86, "HSEsol": -75}}, "meV_per_%_of_strain_under_uniaxial_stress": {"[1 0 0]": {"HSE06": -18, "DD-r²SCAN": -10, "HSEsol": -13}}}}, {"charge": 0, "net_spin_μB": 0, "structure_in_HSE06": {"point_group_within_0.1_Å": "1", "in_words": "One Lu has 6 O at 2.13 to 2.32 Å and 1 F at 2.23 Å, and lies on a site of Hf, which in the perfect crystal has 7 neighbours at a mean 2.15 Å. One F has 2 Hf at 2.12 to 2.25 Å, 1 Lu at 2.23 Å and 1 O at 2.50 Å, and lies on a site of O, which in the perfect crystal has 3 neighbours at a mean 2.08 Å.", "nearest_atoms_Å": ["Lu -0.65 -0.83 0.36", "F 0.66 0.81 -0.39", "Hf 2.44 1.93 -0.09", "O 1.22 -1.81 0.63", "O -1.31 -2.28 -1.14", "O -1.75 -2.33 1.56", "O 0.20 -0.02 2.26", "O -2.23 0.42 1.36", "Hf -0.18 1.48 -2.36", "O -1.67 0.35 -1.35", "O 1.57 2.52 -1.96"]}, "Bader_charges_and_volumes_in_HSE06": "Lu +2.25 e and 11.1 Å³; F -0.82 e and 11.5 Å³", "elastic_dipole_eV": {"HSE06": [7.3, 6.6, 5.7, -0.5, 1.1, 2.6], "DD-r²SCAN": [7.2, 6.5, 5.6, -0.5, 1.2, 2.7], "r²SCAN": [6.8, 6.1, 5.3, -0.4, 1.1, 2.5], "HSEsol": [7.1, 6.3, 5.6, -0.5, 1.2, 2.6]}, "relaxation_volume_Å3": {"HSE06": 4.8, "DD-r²SCAN": 4.8, "r²SCAN": 4.7, "HSEsol": 4.8}, "slopes_of_the_formation_energy": {"meV_per_%_of_biaxial_strain": {"(0 0 1)": {"HSE06": -83, "DD-r²SCAN": -81, "r²SCAN": -75, "HSEsol": -79}}, "meV_per_%_of_strain_under_uniaxial_stress": {"[1 0 0]": {"HSE06": -35, "DD-r²SCAN": -36, "r²SCAN": -34, "HSEsol": -35}}}}, {"charge": -1, "net_spin_μB": 1, "structure_in_HSE06": {"point_group_within_0.04_Å": "1", "in_words": "One Lu has 6 O at 2.13 to 2.31 Å and 1 F at 2.22 Å, and lies on a site of Hf, which in the perfect crystal has 7 neighbours at a mean 2.15 Å. One F has 2 Hf at 2.17 to 2.23 Å, 1 Lu at 2.22 Å and 2 O at 2.49 to 2.56 Å, and lies on a site of O, which in the perfect crystal has 3 neighbours at a mean 2.08 Å. The largest moments, in μB, are 0.32 on Hf.", "nearest_atoms_Å": ["Lu -0.64 -0.84 0.36", "F 0.65 0.82 -0.38", "O 1.23 -1.83 0.63", "Hf 2.46 1.99 -0.13", "O -1.31 -2.29 -1.14", "O -1.75 -2.35 1.56", "Hf -0.18 1.45 -2.35", "O 0.19 -0.04 2.27", "O -2.23 0.40 1.36", "O -1.68 0.33 -1.35", "O 1.58 2.49 -1.98"]}, "Bader_charges_and_volumes_in_HSE06": "Lu +2.25 e and 11.1 Å³; F -0.82 e and 11.6 Å³", "elastic_dipole_eV": {"HSE06": [12.0, 6.4, 6.8, 0.5, -1.9, 0.5], "DD-r²SCAN": [12.9, 6.1, 8.6, 0.6, -2.3, 0.3], "r²SCAN": [11.6, 5.9, 7.2, 0.4, -2.0, 0.7], "HSEsol": [12.7, 6.1, 8.6, 0.5, -2.3, 0.6]}, "relaxation_volume_Å3": {"HSE06": 7.1, "DD-r²SCAN": 8.6, "r²SCAN": 7.7, "HSEsol": 8.9}, "relaxation_volume_with_the_Fermi_level_at_the_conduction_band_Å3": {"HSE06": 7.0, "DD-r²SCAN": 7.4, "r²SCAN": 6.9, "HSEsol": 7.1}, "slopes_of_the_formation_energy": {"meV_per_%_of_biaxial_strain": {"(0 0 1)": {"HSE06": -129, "DD-r²SCAN": -115, "r²SCAN": -113, "HSEsol": -113}}, "meV_per_%_of_strain_under_uniaxial_stress": {"[1 0 0]": {"HSE06": -96, "DD-r²SCAN": -110, "r²SCAN": -96, "HSEsol": -109}}}}], "levels": [{"transition": "(+1/0)", "above_the_valence_band_eV": {"HSE06": 0.24, "DD-r²SCAN": 0.7, "HSEsol": 0.2}, "growth_of_its_distance_from_the_valence_band_meV_per_GPa": {"HSE06": 0, "DD-r²SCAN": 4, "HSEsol": 10}, "growth_of_its_distance_from_the_conduction_band_meV_per_GPa": {"HSE06": 1, "DD-r²SCAN": 4, "HSEsol": 1}}, {"transition": "(0/-1)", "notes": ["In r²SCAN and HSEsol it lies outside the gap."], "above_the_valence_band_eV": {"HSE06": 5.65, "DD-r²SCAN": 6.2, "r²SCAN": 4.8, "HSEsol": 5.66}, "growth_of_its_distance_from_the_valence_band_meV_per_GPa": {"HSE06": 14, "DD-r²SCAN": 24, "r²SCAN": 19, "HSEsol": 25}, "growth_of_its_distance_from_the_conduction_band_meV_per_GPa": {"HSE06": -14, "DD-r²SCAN": -16, "r²SCAN": -14, "HSEsol": -14}}], "agreement_of_the_methods": "Each of the defect's volumes and slopes has 3 to 4 methods. Of the 15 that aren't close to zero, they differ on the sign of 1 (the shift of (+1/0) from the valence band), and their range is a median 13% of the largest size. They differ on the order of the charges' volumes.", "series_in_HSE06": {"hydrostatic_pressure": {"volume_change_%": [-1.5, 0.0, 1.5], "pressure_GPa": [3.05, 0.0, -3.16], "band_gap_eV": [5.732, 5.718, 5.723], "charge_+1": {"change_in_formation_energy_meV": [80, 0, -105], "the_same_at_the_conduction_band_meV": [93, 0, -101], "mean_distance_from_Lu_to_its_6_nearest_O_Å": [2.224, 2.234, 2.245], "mean_distance_from_F_to_its_2_nearest_Hf_Å": [2.185, 2.194, 2.205]}, "charge_0": {"change_in_formation_energy_meV": [94, 0, -96], "mean_distance_from_Lu_to_its_6_nearest_O_Å": [2.212, 2.222, 2.234], "mean_distance_from_F_to_its_2_nearest_Hf_Å": [2.176, 2.183, 2.192]}, "charge_-1": {"change_in_formation_energy_meV": [150, 0, -130], "mean_distance_from_Lu_to_its_6_nearest_O_Å": [2.214, 2.224, 2.235], "mean_distance_from_F_to_its_2_nearest_Hf_Å": [2.19, 2.198, 2.207]}, "(+1/0)_above_the_valence_band_eV": [0.249, 0.235, 0.244], "(0/-1)_above_the_valence_band_eV": [5.706, 5.65, 5.616]}, "biaxial_strain_on_(0 0 1)": {"strain_%": [-2.0, -1.0, 0.0, 1.0, 2.0], "stress_GPa": [-8.91, -4.41, 0.0, 4.24, 8.28], "volume_change_per_unit_strain": 1.08, "band_gap_eV": [5.882, 5.782, 5.718, 5.67, 5.63], "rise_of_the_valence_top_beyond_its_mean_slope_meV": [-37, -8, 0, -7, -28], "charge_+1": {"change_in_formation_energy_meV": [117, 68, 0, -85, -185], "the_same_at_the_conduction_band_meV": [281, 132, 0, -133, -274], "mean_distance_from_Lu_to_its_6_nearest_O_Å": [2.22, 2.227, 2.234, 2.241, 2.247], "mean_distance_from_F_to_its_2_nearest_Hf_Å": [2.183, 2.188, 2.194, 2.202, 2.21]}, "charge_0": {"change_in_formation_energy_meV": [158, 81, 0, -82, -166], "mean_distance_from_Lu_to_its_6_nearest_O_Å": [2.209, 2.216, 2.222, 2.229, 2.236], "mean_distance_from_F_to_its_2_nearest_Hf_Å": [2.176, 2.179, 2.183, 2.187, 2.189]}, "charge_-1": {"change_in_formation_energy_meV": [268, 131, 0, -128, -254], "mean_distance_from_Lu_to_its_6_nearest_O_Å": [2.211, 2.217, 2.224, 2.23, 2.237], "mean_distance_from_F_to_its_2_nearest_Hf_Å": [2.192, 2.195, 2.198, 2.201, 2.204]}, "(+1/0)_above_the_valence_band_eV": [0.276, 0.248, 0.235, 0.237, 0.254], "(0/-1)_above_the_valence_band_eV": [5.76, 5.699, 5.65, 5.604, 5.562]}, "uniaxial_stress_along_[1 0 0]": {"strain_%": [-1.0, 0.0, 1.0], "stress_GPa": [-2.48, 0.0, 2.59], "volume_change_per_unit_strain": 0.49, "band_gap_eV": [5.737, 5.718, 5.7], "charge_+1": {"change_in_formation_energy_meV": [13, 0, -22], "the_same_at_the_conduction_band_meV": [32, 0, -41], "mean_distance_from_Lu_to_its_6_nearest_O_Å": [2.232, 2.234, 2.237], "mean_distance_from_F_to_its_2_nearest_Hf_Å": [2.194, 2.194, 2.195]}, "charge_0": {"change_in_formation_energy_meV": [34, 0, -38], "mean_distance_from_Lu_to_its_6_nearest_O_Å": [2.22, 2.222, 2.225], "mean_distance_from_F_to_its_2_nearest_Hf_Å": [2.183, 2.183, 2.184]}, "charge_-1": {"change_in_formation_energy_meV": [97, 0, -96], "mean_distance_from_Lu_to_its_6_nearest_O_Å": [2.222, 2.224, 2.226], "mean_distance_from_F_to_its_2_nearest_Hf_Å": [2.198, 2.198, 2.199]}, "(+1/0)_above_the_valence_band_eV": [0.256, 0.235, 0.22], "(0/-1)_above_the_valence_band_eV": [5.713, 5.65, 5.591]}}, "run_times": ["HSE06 relaxation and search for lower states of the perfect supercell, in the DFT code (144 atoms): 42 s on one H200.", "HSE06 relaxation and search for lower states, in the DFT code, 3 runs (144 atoms): 42 to 55 s each on one H100.", "HSE06 relaxations and searches for lower states under strain of the perfect supercell, in the DFT code, 2 runs (144 atoms): 76 to 92 s each on one H200.", "HSE06 relaxations and searches for lower states under strain of the perfect supercell, in the DFT code (144 atoms): 138 s on one H100.", "HSE06 relaxations and searches for lower states under strain, in the DFT code, 3 runs (144 atoms): 340 to 378 s each on one H100.", "DD-r²SCAN relaxation and search for lower states of the perfect supercell, in the DFT code (144 atoms): 56 s on one H200.", "DD-r²SCAN relaxation and search for lower states, in the DFT code, 3 runs (144 atoms): 66 to 86 s each on one H100.", "r²SCAN relaxation and search for lower states of the perfect supercell, in the DFT code (144 atoms): 178 s on 16 vCPUs (AMD EPYC).", "r²SCAN relaxation and search for lower states, in the DFT code, 3 runs (144 atoms): 286 to 587 s each on 16 vCPUs (AMD EPYC 9755, Intel Xeon 6975P-C).", "HSEsol relaxation and search for lower states of the perfect supercell, in the DFT code (144 atoms): 58 s on one H100.", "HSEsol relaxation and search for lower states, in the DFT code, 3 runs (144 atoms): 57 to 97 s each on one H100."]}